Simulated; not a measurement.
{"series": "Pairs of a vacancy of Si with a defect on a site of Si in 4H-SiC, at the charge 0", "what_changes": "the partner", "about": "These values are gathered from the members' own records, and the series may have further members that aren't given here. A pair of members is compared in the methods that have both. The methods disagree on it if two put it in opposite orders, each by more than any stated margin, and it's otherwise too close to tell if one is within that margin. Signs are counted likewise. A percentage is null where the mean size is within the margin. Agreement between methods doesn't show that they're right.", "quantities": [{"quantity": "the relaxation volume, in Å³", "methods_and_checks": ["Plane-wave PAW DFT, from supercells' stresses, with each method on its own lattice. Against measurements, and as a share of their mean size, HSE06 missed the volumes of 12 dopants in Si, Ge, GaAs and diamond by 20% on average, the pressure shifts of 16 levels in Si, Ge, GaAs and InP by 19%, and the traceless dipoles of 6 defects in Si and diamond by 26%, with every clear sign right. Most of those levels' shifts are largely the band's own. No other host was checked, and so no oxide or nitride."], "members": [{"member": "C on a site of Si", "HSE06": -6.7, "DD-r²SCAN": -6.4, "r²SCAN": -6.7}, {"member": "P on a site of Si", "HSE06": -0.3, "DD-r²SCAN": -0.2, "r²SCAN": -0.2}], "agreement": {"margin": 0.7, "all methods": {"on_each_member's_sign": {"agree": 1, "disagree": 0, "too_close_to_tell": 1}, "on_each_pair's_order": {"agree": 1, "disagree": 0}}, "DD-r²SCAN against HSE06": {"on_each_member's_sign": {"agree": 1, "disagree": 0, "too_close_to_tell": 1}, "on_each_pair's_order": {"agree": 1, "disagree": 0}, "mean_difference": 0.2, "mean_absolute_difference_as_percent_of_the_mean_size": 5.7, "mean_absolute_difference_in_changes_between_members_as_percent_of_their_mean_size": 3.1}, "r²SCAN against HSE06": {"on_each_member's_sign": {"agree": 1, "disagree": 0, "too_close_to_tell": 1}, "on_each_pair's_order": {"agree": 1, "disagree": 0}, "mean_difference": 0.05, "mean_absolute_difference_as_percent_of_the_mean_size": 1.4, "mean_absolute_difference_in_changes_between_members_as_percent_of_their_mean_size": 1.6}}}]}